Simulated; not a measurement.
{"reaction": "Al(CH3)2Cl + (CH3)3CNH2 → Al((CH3)3CNH)(CH3)Cl + CH4", "what": "Protolysis in the gas: the (CH3)3CNH of (CH3)3CNH2 takes the place of CH3 on Al, and that leaves with its H.", "about": "One reaction of two uncharged molecules in the gas. The first is a precursor for atomic layer or chemical vapour deposition, a fragment of one or the product of its earlier exchanges, and the other a co-reactant, etchant, by-product or radical that it may meet. Such reactions run where doses overlap, and are only analogues of those on a surface. The reaction was listed by rule, so the same pair may react faster in another way, and its molecules may never have been made. Each is taken as a monomer, though some, such as BH3 and many of Al's, dimerise. Formulas show which atoms are joined, and no multiple bonds.", "method": {"program": "PySCF 2.15.1, in Gaussian basis sets with density fitting. Elements beyond Kr have scalar-relativistic core potentials, and lighter ones no relativity.", "search": "The learned potential OrbMol-v2 searched each molecule's shapes, conformers and spins. It sought the path from random guesses with the bonds half made, and by drawing the free molecules together, and followed each saddle down on both sides. Isomers of one complex are taken to interconvert freely.", "structures": "The lowest few forms of each molecule and the lowest path's saddles were relaxed in ωB97X-D3(BJ), in def2-TZVP with def2-SVP on C and H. So were that path's intermediates, and the reactants' complex and the deepest one where the potential binds them by over 34 kJ/mol, in one whole spin. That functional also gave the harmonic vibrations (by finite differences), the dipoles, the Mayer bond orders and the Hirshfeld charges, whose free atoms are spherical, spin-restricted Hartree–Fock ones.", "energies": "Single points on those structures in def2-TZVPD, with no counterpoise correction. ωB97M-V is the main method, and each molecule has the spin that is lowest in it. Open shells are unrestricted, and so is a singlet saddle, pair's complex or molecule with a partly filled d shell, where ωB97X-D3(BJ) finds that lower. Those states were tested for stability only in that functional, from which the others start. The d⁰ molecules of Cr, Ru and Os were tested too, unless a doubt says otherwise, but are taken as open shells only where all four functionals prefer that by 8 kJ/mol or more, since exact exchange favours it. Other singlet molecules are restricted and untested. r²SCAN has no exact exchange, and usually puts barriers too low. Spin–orbit coupling is left out, but for the levels of free O, OH and halogen atoms, which are from separate first-order PBE0 runs in our DFT code.", "CCSD(T)": "On restricted Hartree–Fock orbitals with a frozen core, in def2-TZVPP, plus MP2's change on going to def2-QZVPP. It isn't extrapolated to a complete basis. Transition metals' outer s and p shells, and the d shells of Ga to Br and In to I, are correlated in these valence bases with no counterpoise correction, which overbinds their saddles and complexes (by up to 26 kJ/mol, or 39%, in a few tests in MP2).", "thermal_terms": "Ideal gases at 1 bar, of rigid rotors with unscaled harmonic vibrations, each in one conformer. The entropy of modes under about 100 cm⁻¹ is damped by Grimme's formula. All the methods share these terms.", "rates": "Transition-state theory from the free reactants over each saddle, with Eckart's tunnelling. That is in series with their meeting, as hard spheres 5 Å across, and with the products' parting, by detailed balance with such a meeting (or for a single product, with its falling apart at kT/h). They're forward rates, in the limit of high pressure, with any complex in a steady state. An error of 10 kJ/mol changes one eightfold at 300 °C. The shared entropies' error can be tenfold too, and isn't in the spread."}, "known_errors": ["Against measurements on small molecules, ωB97M-V missed three of our five marks. Its reaction enthalpies are off by 7 kJ/mol on average (8%) in 27 cases with no transition metal, which passed, and by 20 (24%) in 14 with one, which missed. Its 16 rates of abstraction are off threefold on average, which passed. Its 12 other rates are off twentyfold, and their changes between like cases by 106%, which missed. The worst are its only two of transition metals: Ti(NMe2)4 with NH3 is ten million times too slow, for no known reason, and Fe(CO)4 with H2, which changes spin, 20,000 times too fast. Its 20 activation energies are off by 7 kJ/mol (42%), which missed. In that order CCSD(T), which lacks that Ti case, is off by 6%, 16%, elevenfold, eightfold and 21%. Four more cases have no calculated rate. Nearly all the rates are of silanes and germanes, and none is of Mo, W, Ru, Rh or Ir, nor of an exchange between centres, a silylation, an addition to an oxo or a transfer of O.", "In 47 random cases with a rate, most of them small, a separate search from other random starts gave one over ten times higher in 1 (2%), by 300,000 times, and over ten times lower in 2.", "DFT refines only the potential's lowest saddle for a stage, unless that fails. "], "molecules": {"Al(CH3)2Cl": {"spin": "singlet", "reacting_bonds": ["Al–C 1.94 Å, order 1.10"], "charges_e": ["Al +0.58"], "dipole_D": 2.18, "symmetry_number": 2}, "(CH3)3CNH2": {"spin": "singlet", "reacting_bonds": ["H–N 1.02 Å, order 0.99"], "dipole_D": 1.29, "symmetry_number": 1}, "Al((CH3)3CNH)(CH3)Cl": {"spin": "singlet", "reacting_bonds": ["Al–N 1.76 Å, order 1.25"], "charges_e": ["Al +0.55"], "dipole_D": 2.73, "symmetry_number": 1}, "CH4": {"spin": "singlet", "reacting_bonds": ["H–C 1.10 Å, order 1.00"], "dipole_D": 0.0, "symmetry_number": 12}}, "reaction_enthalpy_at_298_K_kJ_mol": {"ωB97M-V": -93.5, "PW6B95-D3(BJ)": -96.5, "PBE0-D3(BJ)": -90.3, "r²SCAN-D4": -96.4, "CCSD(T)": -96.7, "range": "6.4 kJ/mol, 7% of their mean size", "signs": "agree"}, "of_which_zero_point_kJ_mol": -0.2, "reaction_entropy_at_298_K_J_mol_K": -44.9, "ωB97M-V_reaction_free_energy_at_1_bar_kJ_mol": {"100 °C": -76.4, "200 °C": -71.4, "300 °C": -66.3, "400 °C": -61.1}, "paths": [{"whole_spin": "singlet", "tries": 176, "path": "The lowest found. A lower one may exist.", "stages": [{"saddle_between": "the reactants' complex and the products' complex, by descents on the potential, whose saddle is like this one", "imaginary_mode_cm-1": "1528i", "enthalpy_over_the_free_reactants_at_298_K_kJ_mol": {"ωB97M-V": 12.2, "PW6B95-D3(BJ)": 10.4, "PBE0-D3(BJ)": -2.0, "r²SCAN-D4": -7.9, "range": "20.1 kJ/mol, 247% of their mean size", "signs": "differ"}, "of_which_zero_point_kJ_mol": -4.5, "entropy_at_298_K_J_mol_K": -185.2, "parting": ["Al–C 2.15 Å, order 0.61", "H–N 1.37 Å, order 0.34"], "forming": ["Al–N 1.89 Å, order 0.75", "H–C 1.41 Å, order 0.46"], "other_bonds_between_the_two": ["Al–H 1.79 Å, order 0.18"], "charge_on_the_first_reactants_atoms_e": -0.07, "structure_Å": "Al 0.00 0.00 0.00; C 1.62 -0.54 0.92; H 1.38 -0.90 1.94; H 2.32 0.31 1.05; H 2.17 -1.34 0.41; C -0.85 -1.68 -1.05; H -1.07 -2.02 -0.02; H -0.12 -2.39 -1.47; H -1.81 -1.77 -1.59; Cl -1.59 0.84 1.15; C 1.98 -0.06 -2.72; H 1.42 -0.91 -3.16; H 2.38 -0.38 -1.75; H 2.84 0.15 -3.38; C 1.09 1.18 -2.58; C 0.54 1.57 -3.96; H -0.11 2.46 -3.88; H 1.36 1.83 -4.65; H -0.04 0.75 -4.40; C 1.90 2.34 -1.98; H 1.26 3.22 -1.85; H 2.74 2.62 -2.63; H 2.30 2.05 -1.00; N -0.04 0.84 -1.70; H -0.54 -0.44 -1.65; H -0.77 1.54 -1.76"}], "lowest_complexes_found": [{"what": "the reactants' complex", "enthalpy_over_the_free_reactants_at_298_K_kJ_mol": {"ωB97M-V": -128.4, "PW6B95-D3(BJ)": -127.3, "PBE0-D3(BJ)": -130.1, "r²SCAN-D4": -129.5, "range": "2.8 kJ/mol, 2% of their mean size", "signs": "agree"}, "entropy_at_298_K_J_mol_K": -184.1, "parting": ["Al–C 1.96 Å, order 1.07", "H–N 1.02 Å, order 0.94"], "forming": ["Al–N 2.05 Å, order 0.53", "H–C 3.03 Å, order 0.00"], "charge_on_the_first_reactants_atoms_e": -0.35}]}], "rates": {"°C": [100, 200, 300, 400], "log10_rate_constant_cm3_per_molecule_and_s": {"ωB97M-V": [-17.3, -17.0, -16.8, -16.5], "PW6B95-D3(BJ)": [-17.1, -16.8, -16.6, -16.4], "PBE0-D3(BJ)": [-16.1, -16.0, -15.9, -15.8], "r²SCAN-D4": [-15.0, -15.1, -15.2, -15.2], "range": [2.3, 1.9, 1.6, 1.3]}, "ωB97M-V_log10_chance_per_collision": [-7.9, -7.6, -7.4, -7.2], "ωB97M-V_limited_at_300_°C_by": "a saddle", "ωB97M-V_tunnelling_factor_at_the_highest_saddle": [3.3, 2.1, 1.7, 1.5]}, "run_times": ["search over shapes, conformers and spins, with the learned potential OrbMol-v2, 4 runs (5 to 21 atoms): 9 to 101 s each on 4 vCPUs (AMD EPYC, Intel Xeon).", "ωB97X-D3(BJ) relaxations and vibrations, and single points in four functionals, in PySCF, 3 runs (5 to 16 atoms): 15 to 340 s each on 4 vCPUs (AMD EPYC).", "ωB97X-D3(BJ) relaxations and vibrations, and single points in four functionals, in PySCF (21 atoms): 1,671 s on 8 vCPUs (AMD EPYC).", "search for a reaction's path, with the learned potential OrbMol-v2, 2 runs (26 atoms): 481 to 906 s each on 16 vCPUs (AMD EPYC, Intel Xeon).", "ωB97X-D3(BJ) saddle search and vibrations, and single points in four functionals, in PySCF (26 atoms): 2,160 s on 8 vCPUs (Intel Xeon).", "ωB97X-D3(BJ) relaxation of a complex, its vibrations, and single points in four functionals, in PySCF (26 atoms): 1,734 s on 8 vCPUs (AMD EPYC).", "CCSD(T) in a triple-zeta basis, and MP2 in that and a quadruple-zeta one, in PySCF (10 atoms): 167 s on 8 vCPUs (AMD EPYC).", "CCSD(T) in a triple-zeta basis, and MP2 in that and a quadruple-zeta one, in PySCF (16 atoms): 439 s on 16 vCPUs (AMD EPYC).", "CCSD(T) in a triple-zeta basis, and MP2 in that and a quadruple-zeta one, in PySCF (21 atoms): 4,443 s on 32 vCPUs (Intel Xeon).", "CCSD(T) in a triple-zeta basis, and MP2 in that and a quadruple-zeta one, in PySCF (5 atoms): 7 s on 4 vCPUs (AMD EPYC)."]}